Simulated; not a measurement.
{"formula": "Y4MnOS6", "space_group": "P6_3mc", "property": "effective masses", "method": {"name": "r²SCAN without spin–orbit coupling or phonons, as the bare bands' conductivity masses, averaged over each edge's carriers at 300 K", "program": "The DFT code and BoltzTraP2 26.3.1", "known_error": "We have no test on magnets, whose masses depend strongly on the functional."}, "notes": ["A carrier's mass is the harmonic mean over directions.", "The distance to the next band is the least at one k-point, among the states within 0.1 eV of the edge.", "The moments are held in their order, which a real crystal may have lost at 300 K. Another order, even of nearly the same energy, can halve or double a heavy mass.", "The remaining notes are on the crystal's structure and ground state.", "r²SCAN can choose the wrong magnetic order, or give one to a crystal that really has none."], "caution": "The crystal's structure or ground state is in some doubt; see the notes after the results.", "values": {"electron_mass_mₑ": 2.3, "electron_masses_by_direction_mₑ": {"in the ab plane": 3.0, "along c": 1.6}, "electron_density_of_states_mass_mₑ": 3.0, "effective_density_of_conduction_states_at_300_K_per_cm3": 1.3e+20, "conduction_bottom_at": "H", "distance_to_the_next_conduction_band_of_its_spin_eV": 0.03, "hole_mass_mₑ": 2.3, "hole_masses_by_direction_mₑ": {"in the ab plane": 2.7, "along c": 1.8}, "hole_density_of_states_mass_mₑ": 3.8, "effective_density_of_valence_states_at_300_K_per_cm3": 1.9e+20, "valence_top_at": "A", "distance_to_the_next_valence_band_of_its_spin_eV": 0.0}, "structure": {"cell": {"a": 9.089, "c": 6.547}, "sites": [["Y", "2b", "1/3", "2/3", 0], ["Y", "6c", 0.2001, 0.7999, 0.4685], ["Mn", "2a", 0, 0, 0.2978], ["O", "2b", "1/3", "2/3", 0.3418], ["S", "6c", 0.1274, 0.8726, 0.0728], ["S", "6c", 0.4663, 0.5337, 0.745]], "relaxed_in": "r²SCAN", "starting_structure": "a guess, made by putting other elements into another crystal's structure, and relaxing or resizing it with learned potentials"}, "ground_state": {"method": "r²SCAN", "program": "dft", "energy_above_hull_meV_per_atom": 53, "magnetic_order": "antiferromagnetic"}, "notes_on_the_results": {"notes": ["Two bands of one spin meet at the valence top.", "The remaining notes are on the crystal's structure and ground state.", "Without a U, the gap in r²SCAN of a compound with moments on an open d shell can be several times too narrow."]}, "run_times": {"this_property": ["r²SCAN single point with band energies, 5 runs (24 atoms, 96 k-points, spin-polarised): from 44 s (bands at 26 k-points) to 3.1 min (bands at 320 k-points) on 16 vCPUs (AMD EPYC), summing to 9.1 min.", "BoltzTraP2, band interpolation and Boltzmann transport (24 atoms, 10 bands, 248 irreducible k-points): 7 s on 4 vCPUs (AMD EPYC).", "Together these used 2.4 vCPU-hours."]}}